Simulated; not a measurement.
{"reaction": "MoH2Cp2 + Si(OCH3)(OSiH3)3 → MoH(CH3O)Cp2 + SiH(OSiH3)3", "site": "Si(OCH3)(OSiH3)3 stands for a methoxy group. The surface is silica.", "what": "Exchange. It breaks Mo–H and Si–O, and makes Mo–O and Si–H.", "abbreviations": {"Cp": "cyclopentadienyl, C5H5"}, "about": "In area-selective deposition, unwanted growth often starts at a few sites or flaws of the surface that should stay bare. This is one first reaction at such a site, of a precursor, a fragment of one, an inhibitor, a co-reactant or a by-product. The second reactant is a small molecule that stands for one site of a surface, and its other groups only cap the bonds that would go on into the solid. It's free in the gas, so it lacks the solid's stiffness, crowding and neighbouring sites, and a cap that bends round and binds can set a value or a trend. Each molecule is taken as a monomer, though some dimerise, as many of Al's do. The entropies and rates are those of two free molecules, so they don't give a chance of sticking to a surface. The reaction was listed by rule, so the same pair may react faster in another way, and its molecules may never have been made. A complex may be held by a cap, and needn't be the lowest. Formulas show which atoms were joined at the start, and no multiple bonds.", "method": {"program": "PySCF 2.15.1, in Gaussian basis sets with density fitting. Elements beyond Kr have scalar-relativistic core potentials, and lighter ones no relativity.", "search": "The learned potential OrbMol-v2 searched each molecule's shapes, conformers and spins. It sought the path from random guesses with the bonds half made, and by drawing the free molecules together, and followed each saddle down on both sides. Isomers of one complex are taken to interconvert freely.", "structures": "The lowest few forms of each molecule and the lowest path's saddles were relaxed in ωB97X-D3(BJ), in def2-TZVP with def2-SVP on C and H. So were that path's intermediates, and the reactants' complex and the deepest one where the potential binds them by over 34 kJ/mol, in one whole spin. That functional also gave the harmonic vibrations (by finite differences), the dipoles, the Mayer bond orders and the Hirshfeld charges, whose free atoms are spherical, spin-restricted Hartree–Fock ones.", "energies": "Single points on those structures in def2-TZVPD, with no counterpoise correction. ωB97M-V is the main method, and each molecule has the spin that is lowest in it. Open shells are unrestricted, and so is a singlet saddle, pair's complex or molecule with a partly filled d shell, where ωB97X-D3(BJ) finds that lower. Those states were tested for stability only in that functional, from which the others start. The d⁰ molecules of Cr, Ru and Os were tested too, unless a doubt says otherwise, but are taken as open shells only where all four functionals prefer that by 8 kJ/mol or more, since exact exchange favours it. Other singlet molecules are restricted and untested. r²SCAN has no exact exchange, and usually puts barriers too low. Spin–orbit coupling is left out, but for the levels of free O, OH and halogen atoms, which are from separate first-order PBE0 runs in our DFT code.", "thermal_terms": "Ideal gases at 1 bar, of rigid rotors with unscaled harmonic vibrations, each in one conformer. The entropy of modes under about 100 cm⁻¹ is damped by Grimme's formula. All the methods share these terms.", "rates": "Transition-state theory from the free reactants over each saddle, with Eckart's tunnelling. That is in series with their meeting, as hard spheres 5 Å across, and with the products' parting, by detailed balance with such a meeting (or for a single product, with its falling apart at kT/h). They're forward rates, in the limit of high pressure, with any complex in a steady state. An error of 10 kJ/mol changes one eightfold at 300 °C. The shared entropies' error can be tenfold too, and isn't in the spread."}, "known_errors": ["Against measurements on small molecules, ωB97M-V missed three of our five marks. Its reaction enthalpies are off by 7 kJ/mol on average (8%) in 27 cases with no transition metal, which passed, and by 20 (24%) in 14 with one, which missed. Its 16 rates of abstraction are off threefold on average, which passed. Its 12 other rates are off twentyfold, and their changes between like cases by 106%, which missed. The worst are its only two of transition metals: Ti(NMe2)4 with NH3 is ten million times too slow, for no known reason, and Fe(CO)4 with H2, which changes spin, 20,000 times too fast. Its 20 activation energies are off by 7 kJ/mol (42%), which missed. In that order CCSD(T), which lacks that Ti case, is off by 6%, 16%, elevenfold, eightfold and 21%. Four more cases have no calculated rate. Nearly all the rates are of silanes and germanes, and none is of Mo, W, Ru, Rh or Ir, nor of an exchange between centres, a silylation, an addition to an oxo or a transfer of O.", "In 47 random cases with a rate, most of them small, a separate search from other random starts gave one over ten times higher in 1 (2%), by 300,000 times, and over ten times lower in 2.", "DFT refines only the potential's lowest saddle for a stage, unless that fails. ", "No site's model was checked against a measurement on a surface. So a small difference between two sites may be chance."], "molecules": {"MoH2Cp2": {"spin": "singlet", "reacting_bonds": ["Mo–H 1.67 Å, order 0.84"], "charges_e": ["Mo +0.35"], "dipole_D": 1.38, "symmetry_number": 2}, "Si(OCH3)(OSiH3)3": {"spin": "singlet", "reacting_bonds": ["Si–O 1.62 Å, order 1.24"], "charges_e": ["Si +0.60"], "dipole_D": 1.13, "symmetry_number": 1}, "MoH(CH3O)Cp2": {"spin": "singlet", "reacting_bonds": ["Mo–O 2.03 Å, order 0.76"], "charges_e": ["Mo +0.49"], "dipole_D": 2.55, "symmetry_number": 1}, "SiH(OSiH3)3": {"spin": "singlet", "reacting_bonds": ["Si–H 1.47 Å, order 0.97"], "charges_e": ["Si +0.56"], "dipole_D": 0.9, "symmetry_number": 3}}, "reaction_enthalpy_at_298_K_kJ_mol": {"ωB97M-V": 141.5, "PW6B95-D3(BJ)": 132.2, "PBE0-D3(BJ)": 138.4, "r²SCAN-D4": 130.0, "range": "11.5 kJ/mol, 8% of their mean size", "signs": "agree"}, "of_which_zero_point_kJ_mol": 1.4, "reaction_entropy_at_298_K_J_mol_K": -20.7, "ωB97M-V_reaction_free_energy_at_1_bar_kJ_mol": {"100 °C": 148.7, "200 °C": 149.9, "300 °C": 151.1, "400 °C": 152.1}, "paths": [{"whole_spin": "singlet", "tries": 200, "path": "The lowest found. A lower one may exist.", "stages": [{"saddle_between": "the reactants' complex and the products' complex, by descents on the potential, whose saddle is like this one", "imaginary_mode_cm-1": "312i", "enthalpy_over_the_free_reactants_at_298_K_kJ_mol": {"ωB97M-V": 175.7, "PW6B95-D3(BJ)": 162.1, "PBE0-D3(BJ)": 171.2, "r²SCAN-D4": 169.9, "range": "13.6 kJ/mol, 8% of their mean size", "signs": "agree"}, "of_which_zero_point_kJ_mol": 7.6, "entropy_at_298_K_J_mol_K": -234.0, "parting": ["Mo–H 2.27 Å, order 0.23", "Si–O 1.71 Å, order 0.84"], "forming": ["Mo–O 2.56 Å, order 0.17", "Si–H 1.56 Å, order 0.72"], "other_bonds_between_the_two": ["Mo–Si 3.39 Å, order 0.12"], "charge_on_the_first_reactants_atoms_e": 0.48, "structure_Å": "Mo 0.00 0.00 0.00; C -0.14 -1.06 -2.08; H -0.39 -2.12 -2.12; C -1.09 -0.01 -2.02; H -2.17 -0.13 -2.11; C -0.36 1.21 -1.82; H -0.79 2.21 -1.82; C 1.04 0.90 -1.74; H 1.86 1.60 -1.65; C 1.16 -0.53 -1.91; H 2.09 -1.09 -1.91; C 0.61 1.67 1.32; H 1.47 2.32 1.13; C -0.74 1.89 0.89; H -1.10 2.73 0.32; C -1.57 0.85 1.44; H -2.64 0.73 1.31; C -0.72 0.02 2.22; H -1.03 -0.91 2.71; C 0.61 0.51 2.16; H 1.47 0.07 2.66; H -1.53 -1.67 0.06; H 1.54 -0.48 0.32; C 1.47 -3.03 1.36; H 1.75 -3.92 0.77; H 2.30 -2.31 1.33; H 1.31 -3.35 2.40; O 0.32 -2.40 0.83; Si -1.21 -3.12 0.55; O -0.71 -4.65 1.16; Si -1.27 -5.47 2.45; H -1.08 -4.71 3.72; H -0.47 -6.73 2.56; H -2.70 -5.85 2.34; O -1.56 -3.73 -0.97; Si -1.48 -5.31 -1.40; H -2.36 -6.19 -0.57; H -0.09 -5.84 -1.38; H -1.97 -5.39 -2.80; O -2.46 -3.01 1.69; Si -3.84 -2.15 1.74; H -4.11 -1.43 0.46; H -4.99 -3.04 2.04; H -3.76 -1.12 2.82"}], "lowest_complexes_found": [{"what": "the reactants' complex", "enthalpy_over_the_free_reactants_at_298_K_kJ_mol": {"ωB97M-V": -34.7, "PW6B95-D3(BJ)": -37.9, "PBE0-D3(BJ)": -32.4, "r²SCAN-D4": -27.0, "range": "10.9 kJ/mol, 33% of their mean size", "signs": "agree"}, "entropy_at_298_K_J_mol_K": -198.6, "parting": ["Mo–H 1.67 Å, order 0.81", "Si–O 1.63 Å, order 1.23"], "forming": ["Mo–O 4.46 Å, order 0.00", "Si–H 3.12 Å, order 0.00"], "charge_on_the_first_reactants_atoms_e": 0.06}]}], "rates": {"°C": [100, 200, 300, 400], "log10_rate_constant_cm3_per_molecule_and_s": {"ωB97M-V": [-43.2, -37.8, -34.2, -31.7], "PW6B95-D3(BJ)": [-41.3, -36.3, -33.0, -30.6], "PBE0-D3(BJ)": [-42.5, -37.3, -33.8, -31.3], "r²SCAN-D4": [-42.4, -37.1, -33.7, -31.2], "range": [1.9, 1.5, 1.2, 1.1]}, "ωB97M-V_log10_chance_per_collision": [-33.5, -28.1, -24.6, -22.1], "ωB97M-V_limited_at_300_°C_by": "a saddle", "ωB97M-V_tunnelling_factor_at_the_highest_saddle": [1.1, 1.0, 1.0, 1.0]}, "run_times": ["search over shapes, conformers and spins, with the learned potential OrbMol-v2, 3 runs (17 to 23 atoms): 73 to 127 s each on 4 vCPUs (AMD EPYC, Intel Xeon).", "ωB97X-D3(BJ) relaxations and vibrations, and single points in four functionals, in PySCF, 2 runs (17 to 23 atoms): 1,118 to 2,501 s each on 8 vCPUs (AMD EPYC).", "ωB97X-D3(BJ) relaxations and vibrations, and single points in four functionals, in PySCF, 2 runs (21 to 27 atoms): 1,387 to 4,176 s each on 16 vCPUs (AMD EPYC, Intel Xeon).", "search over shapes, conformers and spins, with the learned potential OrbMol-v2 (27 atoms): 215 s on 16 vCPUs (AMD EPYC).", "search for a reaction's path, with the learned potential OrbMol-v2 (44 atoms): 4,088 s on 16 vCPUs (AMD EPYC).", "ωB97X-D3(BJ) saddle search and vibrations, and single points in four functionals, in PySCF (44 atoms): 19,209 s on 32 vCPUs (Intel Xeon).", "ωB97X-D3(BJ) relaxation of a complex, its vibrations, and single points in four functionals, in PySCF (44 atoms): 24,228 s on 32 vCPUs (Intel Xeon).", "search for a reaction's path, with the learned potential OrbMol-v2 (44 atoms): 1,857 s on 32 vCPUs (Intel Xeon)."]}